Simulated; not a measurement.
{"material": "I4/mcm Hf₂Ge(112) on P2₁/m TiS₃(10-1)", "family": "metals on semiconductors and insulators", "design": {"substrate": "TiS3", "film": "Hf2Ge", "fit": 1}, "method": "One abrupt interface between two stoichiometric slabs in vacuum, at 0 K, with the film strained to the substrate. Indices are on the axes of each space group's standard setting. Each crystal was relaxed beforehand in r²SCAN+rVV10 in VASP. The learned potential PET-MAD ranked its faces and endings, and with D3 chose the arrangement, and but for magnetic metals and some other magnets set the film's thinning and inner displacements and each slab's far face, which DFT holds as they are. r²SCAN+rVV10 in our DFT code (PAW, 480 eV, dipole correction) relaxed up to 6 Å on each side of the interface, and the same atoms of each slab alone, for up to three pairs of endings. The values are those of the pair with the highest work of separation less the cost of its two cuts, which is the potential's less what the bare slabs gain in DFT. Band edges are those of the unstrained bulk crystals in HSE06, plus any spin–orbit shift from r²SCAN in VASP, lined up by the atoms' potentials in each slab's middle, and followed to the interface along any field there.", "check_against_measurements": {"summary": "The barriers were compared with published measurements on 249 pairs, whatever face was measured and with a pair's two barriers related by its measured gap, and were 0.45 eV off for electrons and 0.53 for holes (root mean square), with the largest misses on wide gaps. Their differences between two substrates under one metal beat predicting none, though for electrons only narrowly without the gaps of over 5 eV, but those between two metals on one substrate didn't: they were 0.44 eV off against 0.38, though 70% of those measured at 0.2 eV or more had the right sign. The works were compared with those of 62 pairs, mostly from liquid drops on ceramics or glass and then raised by 28% (the median by which the solid metals' calculated surface energies exceed their liquids' measured surface tensions), and were 0.76 J/m² too high on average, most of all on nitrides, SiC and diamond, and their differences were worse than predicting none (1.04 against 0.54 J/m²). The dipole is unchecked. Where two metals' barriers were calculated to differ by 0.65 eV or more, the measured difference was typically a third of that, so a ranking of metals is the calculation's, and may not hold in real contacts. The 25 electron barriers that were calculated at 0.6 eV or less, with 1.5 eV or more for holes, were 0.5 eV too low on average. About a fifth of the library was added after this comparison: most of its magnets, ordered alloys and semimetals, every crystal of over 24 atoms, and those with Pr, Nd or a noble gas. Eleven electron barriers with those metals, seven of them Cr's, were then 0.77 eV off, or 0.43 without Cr on BN, which was 2.2 eV too low. Three more were stopped unfinished.", "properties": {"electron barrier": {"bar": "missed, with an error in a change of substrate of 0.63 eV, against a bar of 0.40 and 1.31 for predicting no change", "least_change_taken_as_resolved": "0.65 eV"}, "hole barrier": {"bar": "missed, with an error in a change of substrate of 0.80 eV, against a bar of 0.40 and 1.71 for predicting no change", "least_change_taken_as_resolved": "0.8 eV"}}, "failed": {"a barrier's change between two metals on one substrate": "an error of 0.44 eV, against a bar of 0.40 and 0.38 for predicting no change", "work of separation": "an error in a change of 1.04 J/m², against a bar of 0.45 and 0.54 for predicting no change"}}, "known_limit": "Against measurements of liquid metals on crystals with a gap, this method's works of separation did worse than predicting no change. They are those of ideal, clean faces, and can be many times the measured ones, above all on diamond, SiC and nitrides.", "warnings": ["Nothing tests how far the two crystals would react in time, or whether this interface could be grown. Other faces, endings or oxygen contents can give very different values."], "caution": "Some of these results are doubtful; see the notes after them.", "substrate": {"formula": "TiS3", "space_group": "P2_1/m", "lattice_lengths_A": [4.988, 3.403, 8.81], "face": "(10-1)", "cells_in_the_ending": 1, "outer_planes_before_relaxing": "S, S₂ at 0.4 Å, Ti at 0.7 Å, Ti at 1.9 Å", "on_the_relaxed_bare_face": "each element's outermost atom lies at a depth of 0.0 Å for S and 0.8 Å for Ti", "hse06_gap_eV": 1.09, "r2scan_rvv10_gap_without_spin_orbit_coupling_eV": 0.49, "spin_orbit_coupling_included": false, "bare_ionisation_energy_eV": 5.72, "bare_electron_affinity_eV": 4.63}, "film": {"formula": "Hf2Ge", "space_group": "I4/mcm", "lattice_lengths_A": [6.576, 6.576, 5.258], "face": "(112)", "cells_in_the_ending": 1, "outer_planes_before_relaxing": "Hf, Hf at 0.9 Å, Hf₂Ge₂ at 1.6 Å, Hf at 2.3 Å", "on_the_relaxed_bare_face": "each element's outermost atom lies at a depth of 0.0 Å for Hf and 1.0 Å for Ge", "note": "The lattice lengths are the unstrained crystal's, and the bare levels the strained film's.", "bare_work_function_eV": 3.25}, "fit": "2 cells of Hf₂Ge(112) on 3 of TiS₃(10-1), with [1-10] along [101], in 97.5 Å² and 192 atoms; the film is strained by +2.7% and −4.4% in the plane and +0.6% along its normal", "values": {"electron_barrier_eV": 0.2, "hole_barrier_eV": 0.88, "work_of_separation_J_per_m2": 3.29, "shortest_distance_across_A": 2.32, "interface_dipole_eV": -1.58}, "standard_errors": {"electron_barrier_eV": 0.2, "hole_barrier_eV": 0.2, "interface_dipole_eV": 0.2}, "definitions": {"electron_barrier_eV": "The substrate's conduction edge less the Fermi level.", "hole_barrier_eV": "The Fermi level less the substrate's valence edge.", "work_of_separation_J_per_m2": "The energy to part the interface into two relaxed slabs, with the film still strained.", "shortest_distance_across_A": "The shortest distance between an atom of the substrate and one of the film.", "interface_dipole_eV": "How far joining raises the film's levels against the substrate's, from where a common vacuum level puts them.", "standard_errors": "Rough allowances for tied endings, a field in a slab, charge in r²SCAN's bands or a semimetal's gap on the k-mesh. They aren't statistical, and leave out the method's own error."}, "search": ["the learned potential PET-MAD, with D3's dispersion, relaxed 30 placings of 3 pairs of endings, and has a work of separation of 3.33 J/m² for this one", "TiS₃ ends, before relaxing and in one cell of its face, in S, S₂ at 0.4 Å, Ti at 0.7 Å, Ti at 1.9 Å", "Hf₂Ge ends, before relaxing and in one cell of its face, in Hf, Hf at 0.9 Å, Hf₂Ge₂ at 1.6 Å, Hf at 2.3 Å"], "other_endings": ["in the same DFT with Hf₂Ge ending in Hf, Hf₂Ge₂ at 0.7 Å, Hf at 1.4 Å, Hf at 2.3 Å, which ranks 0.24 J/m² behind: electron barrier 0.30 eV, hole barrier 0.79 eV, dipole −1.29 eV and work of separation 2.98 J/m², with a bare work function of 3.63 eV for Hf₂Ge and Ge–S nearest across (its joined cell's furthest atom, of S, moved 2.58 Å; less sure, for charge in r²SCAN's own bands, a rearranged joined cell and the start of a reaction or of mixing)", "in the same DFT with Hf₂Ge ending in Hf₂Ge₂, Hf at 0.7 Å, Hf at 1.6 Å, Hf₂Ge₂ at 2.3 Å, which ranks 1.09 J/m² behind: electron barrier 0.22 eV, hole barrier 0.86 eV, dipole −1.07 eV and work of separation 2.22 J/m², with a bare work function of 3.78 eV for Hf₂Ge and Hf–S nearest across (its joined cell's furthest atom, of Ge, moved 2.76 Å; less sure, for charge in r²SCAN's own bands, a rearranged joined cell and the start of a reaction or of mixing)"], "bonding": "shortest distance across 2.32 Å (Ge–S, the film's atom first); contacts within 1.17 times their covalent radii and 0.7 Å of both atoms' shortest: Ge–S 2.1 per nm² at 2.32–2.56 Å, Hf–S 25.6 per nm² at 2.42–2.91 Å", "structure": {"cell_A": [[0.0, 9.548, 0.0], [-10.209, 0.0, 0.0], [0.0, 0.0, 50.4]], "symbols": "S S S Ti Ti S S S S S S Ti Ti S S S S S S Ti Ti S S S S S S Ti Ti S S S S S S Ti Ti S S S S S S Ti Ti S S S S S S Ti Ti S S S S S S Ti Ti S S S S S S Ti Ti S S S S S S Ti Ti S S S S S S Ti Ti S S S S S S Ti Ti S S S S S S Ti Ti S S S S S S Ti Ti S S S S S S Ti Ti S S S Hf Hf Ge Ge Hf Hf Hf Hf Ge Ge Hf Hf Hf Hf Ge Ge Hf Hf Hf Hf Ge Ge Hf Hf Hf Hf Ge Ge Hf Hf Hf Hf Ge Ge Hf Hf Hf Hf Ge Ge Hf Hf Hf Hf Ge Ge Hf Hf Hf Hf Ge Ge Hf Hf Hf Hf Ge Ge Hf Hf Hf Hf Ge Ge Hf Hf Hf Hf Ge Ge Hf Hf", "substrate_atoms": 120, "positions_from_the_learned_potential_A": [[-5.95, 6.17, 7.45], [-5.96, 2.99, 7.63], [-4.25, 8.89, 7.77], [-4.25, 4.7, 8.3], [-5.96, 7.97, 9.33], [-5.95, 3.48, 9.63], [-4.25, 0.2, 9.62], [-4.25, 6.39, 10.12], [-5.96, 8.18, 11.99], [-5.96, 4.79, 12.37], [-4.25, 1.44, 12.38], [-4.25, 6.56, 12.71], [-5.96, 0.46, 13.91], [-5.96, 5.58, 14.24], [-4.25, 2.24, 14.25], [-4.25, 8.39, 14.62], [-5.96, 0.65, 16.56], [-5.96, 6.8, 16.93], [-4.25, 3.46, 16.94], [-4.25, 8.57, 17.27], [-5.96, 2.47, 18.47], [-5.96, 7.59, 18.8], [-4.25, 4.25, 18.81], [-4.25, 0.85, 19.19], [-5.96, 2.66, 21.12], [-5.96, 8.81, 21.5], [-4.25, 5.47, 21.51], [-4.25, 1.04, 21.83], [-5.96, 4.49, 23.04], [-5.96, 0.06, 23.36], [-4.25, 6.26, 23.37], [-4.25, 2.87, 23.71], [-6.1, 4.68, 25.71], [-5.99, 1.25, 26.14], [-4.52, 7.69, 26.19], [-4.11, 3.18, 26.08], [-5.92, 6.34, 27.34], [-5.34, 2.23, 27.83], [-3.2, 8.0, 29.2], [-4.07, 4.89, 28.25], [-2.55, 6.17, 7.45], [-2.56, 2.99, 7.63], [-0.85, 8.89, 7.77], [-0.85, 4.7, 8.3], [-2.55, 7.97, 9.33], [-2.55, 3.48, 9.63], [-0.85, 0.2, 9.62], [-0.85, 6.39, 10.12], [-2.55, 8.18, 11.99], [-2.55, 4.79, 12.37], [-0.85, 1.44, 12.38], [-0.85, 6.56, 12.71], [-2.55, 0.46, 13.91], [-2.55, 5.58, 14.24], [-0.85, 2.24, 14.25], [-0.85, 8.39, 14.62], [-2.55, 0.65, 16.56], [-2.55, 6.8, 16.93], [-0.85, 3.46, 16.94], [-0.85, 8.57, 17.27], [-2.55, 2.47, 18.47], [-2.55, 7.59, 18.8], [-0.85, 4.25, 18.81], [-0.85, 0.85, 19.19], [-2.55, 2.66, 21.12], [-2.55, 8.81, 21.5], [-0.85, 5.47, 21.51], [-0.85, 1.04, 21.83], [-2.55, 4.49, 23.04], [-2.55, 0.06, 23.36], [-0.85, 6.26, 23.37], [-0.81, 2.8, 23.66], [-2.42, 4.77, 25.63], [-2.59, 1.47, 26.3], [-1.02, 7.72, 26.22], [-0.87, 2.92, 25.93], [-2.82, 6.64, 27.2], [-1.9, 1.31, 29.3], [-10.04, 8.4, 29.15], [-0.78, 5.38, 29.45], [-9.36, 6.17, 7.45], [-9.36, 2.99, 7.63], [-7.66, 8.89, 7.77], [-7.66, 4.7, 8.3], [-9.36, 7.97, 9.33], [-9.36, 3.48, 9.63], [-7.66, 0.2, 9.62], [-7.65, 6.39, 10.12], [-9.36, 8.18, 11.99], [-9.36, 4.79, 12.37], [-7.66, 1.44, 12.38], [-7.66, 6.56, 12.71], [-9.36, 0.46, 13.91], [-9.36, 5.58, 14.24], [-7.66, 2.24, 14.25], [-7.66, 8.39, 14.62], [-9.36, 0.65, 16.56], [-9.36, 6.8, 16.93], [-7.66, 3.46, 16.94], [-7.66, 8.57, 17.27], [-9.36, 2.47, 18.47], [-9.36, 7.59, 18.8], [-7.66, 4.25, 18.81], [-7.66, 0.85, 19.19], [-9.36, 2.66, 21.12], [-9.36, 8.81, 21.5], [-7.66, 5.47, 21.51], [-7.66, 1.04, 21.83], [-9.36, 4.49, 23.04], [-9.36, 0.06, 23.36], [-7.66, 6.26, 23.37], [-7.69, 2.87, 23.83], [-9.39, 4.64, 26.11], [-9.44, 1.42, 26.84], [-7.8, 7.54, 26.81], [-7.58, 3.0, 26.64], [-9.77, 6.63, 27.51], [-8.0, 3.51, 29.04], [-6.99, 0.48, 29.42], [-6.49, 6.58, 29.78], [-8.08, 7.11, 42.75], [-8.08, 4.08, 42.75], [-5.54, 8.04, 42.94], [-5.54, 3.16, 42.95], [-4.38, 0.83, 42.06], [-5.64, 5.6, 41.49], [-6.92, 2.27, 40.54], [-6.92, 8.92, 40.54], [-4.38, 3.24, 40.58], [-4.38, 7.96, 40.57], [-8.1, 5.6, 39.87], [-4.45, 0.83, 39.04], [-5.65, 7.04, 38.26], [-5.65, 4.15, 38.26], [-8.21, 8.0, 38.27], [-8.21, 3.2, 38.27], [-6.86, 0.82, 37.53], [-8.3, 5.6, 36.73], [-4.41, 2.27, 35.97], [-4.41, 8.93, 35.98], [-6.96, 3.23, 35.98], [-6.96, 7.97, 35.97], [-5.62, 5.59, 35.23], [-7.05, 0.83, 34.4], [-8.25, 7.0, 33.73], [-8.25, 4.14, 33.65], [-5.68, 8.0, 33.72], [-5.71, 3.2, 33.61], [-4.35, 0.88, 32.88], [-5.82, 5.63, 32.16], [-7.04, 2.35, 31.29], [-6.99, 8.71, 31.44], [-4.49, 3.29, 31.11], [-4.39, 8.03, 31.5], [-8.49, 5.49, 30.59], [-4.47, 0.79, 29.8], [-2.98, 7.11, 42.75], [-2.98, 4.08, 42.75], [-0.44, 8.04, 42.94], [-0.44, 3.16, 42.95], [-9.48, 0.83, 42.06], [-0.54, 5.6, 41.49], [-1.81, 2.27, 40.54], [-1.81, 8.92, 40.54], [-9.49, 3.24, 40.58], [-9.49, 7.96, 40.57], [-3.0, 5.6, 39.87], [-9.55, 0.83, 39.04], [-0.55, 7.04, 38.26], [-0.55, 4.15, 38.26], [-3.11, 8.0, 38.27], [-3.11, 3.2, 38.27], [-1.76, 0.82, 37.53], [-3.2, 5.6, 36.73], [-9.52, 2.27, 35.97], [-9.52, 8.93, 35.98], [-1.86, 3.23, 35.98], [-1.86, 7.97, 35.97], [-0.52, 5.6, 35.26], [-1.94, 0.83, 34.44], [-3.13, 7.03, 33.67], [-3.17, 4.15, 33.65], [-0.62, 8.01, 33.68], [-0.59, 3.18, 33.72], [-9.49, 0.79, 32.87], [-0.76, 5.59, 32.2], [-1.96, 2.38, 31.48], [-1.79, 8.89, 31.18], [-9.61, 3.16, 31.47], [-9.54, 7.92, 31.41], [-3.16, 5.7, 30.48], [-9.5, 1.29, 29.41]], "relaxed_positions_A": [[-5.95, 6.17, 7.45], [-5.96, 2.99, 7.63], [-4.25, 8.89, 7.77], [-4.25, 4.7, 8.3], [-5.96, 7.97, 9.33], [-5.95, 3.48, 9.63], [-4.25, 0.2, 9.62], [-4.25, 6.39, 10.12], [-5.96, 8.18, 11.99], [-5.96, 4.79, 12.37], [-4.25, 1.44, 12.38], [-4.25, 6.56, 12.71], [-5.96, 0.46, 13.91], [-5.96, 5.58, 14.24], [-4.25, 2.24, 14.25], [-4.25, 8.39, 14.62], [-5.96, 0.65, 16.56], [-5.96, 6.8, 16.93], [-4.25, 3.46, 16.94], [-4.25, 8.57, 17.27], [-5.96, 2.47, 18.47], [-5.96, 7.59, 18.8], [-4.25, 4.25, 18.81], [-4.25, 0.85, 19.19], [-5.96, 2.66, 21.12], [-5.96, 8.81, 21.5], [-4.25, 5.47, 21.51], [-4.25, 1.04, 21.83], [-5.96, 4.49, 23.04], [-5.96, 0.06, 23.36], [-4.25, 6.26, 23.37], [-4.26, 2.85, 23.69], [-6.1, 4.64, 25.69], [-6.03, 1.25, 26.12], [-4.58, 7.7, 26.21], [-4.12, 3.14, 26.08], [-6.0, 6.32, 27.35], [-5.34, 2.21, 27.83], [-3.22, 8.03, 29.23], [-4.15, 4.89, 28.24], [-2.55, 6.17, 7.45], [-2.56, 2.99, 7.63], [-0.85, 8.89, 7.77], [-0.85, 4.7, 8.3], [-2.55, 7.97, 9.33], [-2.55, 3.48, 9.63], [-0.85, 0.2, 9.62], [-0.85, 6.39, 10.12], [-2.55, 8.18, 11.99], [-2.55, 4.79, 12.37], [-0.85, 1.44, 12.38], [-0.85, 6.56, 12.71], [-2.55, 0.46, 13.91], [-2.55, 5.58, 14.24], [-0.85, 2.24, 14.25], [-0.85, 8.39, 14.62], [-2.55, 0.65, 16.56], [-2.55, 6.8, 16.93], [-0.85, 3.46, 16.94], [-0.85, 8.57, 17.27], [-2.55, 2.47, 18.47], [-2.55, 7.59, 18.8], [-0.85, 4.25, 18.81], [-0.85, 0.85, 19.19], [-2.55, 2.66, 21.12], [-2.55, 8.81, 21.5], [-0.85, 5.47, 21.51], [-0.85, 1.04, 21.83], [-2.55, 4.49, 23.04], [-2.55, 0.06, 23.36], [-0.85, 6.26, 23.37], [-0.82, 2.8, 23.64], [-2.44, 4.76, 25.67], [-2.57, 1.46, 26.24], [-1.06, 7.72, 26.29], [-0.86, 2.95, 25.91], [-2.88, 6.67, 27.26], [-1.86, 1.29, 29.28], [-9.94, 8.36, 29.21], [-0.79, 5.4, 29.43], [-9.36, 6.17, 7.45], [-9.36, 2.99, 7.63], [-7.66, 8.89, 7.77], [-7.66, 4.7, 8.3], [-9.36, 7.97, 9.33], [-9.36, 3.48, 9.63], [-7.66, 0.2, 9.62], [-7.65, 6.39, 10.12], [-9.36, 8.18, 11.99], [-9.36, 4.79, 12.37], [-7.66, 1.44, 12.38], [-7.66, 6.56, 12.71], [-9.36, 0.46, 13.91], [-9.36, 5.58, 14.24], [-7.66, 2.24, 14.25], [-7.66, 8.39, 14.62], [-9.36, 0.65, 16.56], [-9.36, 6.8, 16.93], [-7.66, 3.46, 16.94], [-7.66, 8.57, 17.27], [-9.36, 2.47, 18.47], [-9.36, 7.59, 18.8], [-7.66, 4.25, 18.81], [-7.66, 0.85, 19.19], [-9.36, 2.66, 21.12], [-9.36, 8.81, 21.5], [-7.66, 5.47, 21.51], [-7.66, 1.04, 21.83], [-9.36, 4.49, 23.04], [-9.36, 0.06, 23.36], [-7.66, 6.26, 23.37], [-7.69, 2.85, 23.78], [-9.38, 4.64, 26.05], [-9.48, 1.41, 26.82], [-7.83, 7.55, 26.76], [-7.61, 2.98, 26.69], [-9.78, 6.61, 27.51], [-7.96, 3.52, 29.05], [-6.96, 0.47, 29.4], [-6.47, 6.6, 29.79], [-8.07, 7.09, 42.75], [-8.07, 4.07, 42.76], [-5.53, 8.02, 42.95], [-5.53, 3.14, 42.95], [-4.36, 0.81, 42.07], [-5.63, 5.58, 41.49], [-6.9, 2.26, 40.55], [-6.9, 8.91, 40.54], [-4.37, 3.23, 40.58], [-4.37, 7.94, 40.58], [-8.09, 5.58, 39.88], [-4.43, 0.81, 39.04], [-5.64, 7.03, 38.26], [-5.64, 4.14, 38.26], [-8.2, 7.98, 38.27], [-8.19, 3.19, 38.27], [-6.85, 0.81, 37.53], [-8.29, 5.58, 36.73], [-4.4, 2.25, 35.98], [-4.4, 8.91, 35.98], [-6.95, 3.21, 35.98], [-6.95, 7.95, 35.98], [-5.61, 5.56, 35.21], [-7.03, 0.82, 34.4], [-8.24, 7.0, 33.7], [-8.23, 4.11, 33.64], [-5.67, 7.98, 33.72], [-5.68, 3.17, 33.61], [-4.34, 0.83, 32.87], [-5.82, 5.6, 32.16], [-7.03, 2.33, 31.29], [-6.98, 8.75, 31.47], [-4.46, 3.26, 31.13], [-4.39, 7.99, 31.51], [-8.49, 5.51, 30.58], [-4.44, 0.79, 29.79], [-2.96, 7.09, 42.75], [-2.96, 4.07, 42.76], [-0.42, 8.02, 42.95], [-0.42, 3.14, 42.95], [-9.47, 0.81, 42.07], [-0.53, 5.58, 41.49], [-1.8, 2.26, 40.55], [-1.8, 8.91, 40.54], [-9.47, 3.23, 40.58], [-9.47, 7.94, 40.58], [-2.98, 5.58, 39.88], [-9.54, 0.81, 39.04], [-0.53, 7.03, 38.26], [-0.53, 4.14, 38.26], [-3.09, 7.98, 38.27], [-3.09, 3.19, 38.27], [-1.74, 0.81, 37.53], [-3.18, 5.58, 36.73], [-9.5, 2.25, 35.98], [-9.5, 8.91, 35.98], [-1.84, 3.21, 35.98], [-1.85, 7.95, 35.98], [-0.51, 5.58, 35.24], [-1.92, 0.82, 34.44], [-3.13, 7.02, 33.68], [-3.15, 4.12, 33.63], [-0.61, 7.99, 33.7], [-0.57, 3.18, 33.71], [-9.46, 0.79, 32.89], [-0.76, 5.56, 32.17], [-1.93, 2.35, 31.47], [-1.78, 8.89, 31.21], [-9.6, 3.16, 31.45], [-9.54, 7.91, 31.46], [-3.18, 5.69, 30.44], [-9.46, 1.32, 29.38]], "largest_force_eV_per_A": 0.032}, "notes_on_the_results": {"warnings": ["The Fermi level has reached r²SCAN's own conduction band, whose carriers hold it back, so the barriers are less sure. The edges are read just behind the relaxed atoms.", "The joined cell has rearranged, moving an atom of S in TiS₃ by 2.6 Å, and another search could end elsewhere.", "The crystals have begun to react or mix, and the values include that. These atoms have lost at least half of their shortest bonds to their own crystal, and are bonded to the other: 2 S of TiS₃ (from S to Ge), 4 S of TiS₃ (from S to Hf) and 2 S of TiS₃ (from Ti to Hf)."]}, "run_times": ["structure search with the learned potential PET-MAD and D3 (192 atoms): 470 s on 16 vCPUs (AMD EPYC).", "r²SCAN+rVV10 potentials and edges of a bulk crystal in our DFT code (8 atoms): 4 s on 16 vCPUs (AMD EPYC).", "HSE06 band edges of a bulk crystal in our DFT code (8 atoms): 6 s on 16 vCPUs (AMD EPYC).", "r²SCAN+rVV10 relaxation of a slab in our DFT code, 7 runs (72 to 192 atoms): 97 to 2,155 s each on 16 vCPUs (Intel Xeon).", "r²SCAN+rVV10 single point of a slab in our DFT code, 3 runs (192 atoms): 372 to 610 s each on 60 vCPUs (Intel Xeon).", "r²SCAN+rVV10 single point of a slab in our DFT code, 4 runs (72 to 120 atoms): 126 to 325 s each on 16 vCPUs (AMD EPYC, Intel Xeon)."]}